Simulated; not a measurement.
{"material": "amorphous Si₅₂Ta₃₇La₁₁ oxynitride with 26% N", "family": "silicate, aluminate and oxynitride glasses", "design": {"Al": 0, "Mg": 0, "Sr": 0, "La": 11, "Y": 0, "Sc": 0, "Ta": 37, "Ti": 0, "nitrogen": 26}, "nominal_atomic_percent": {"Si": 18.02, "Ta": 12.82, "La": 3.81, "O": 48.35, "N": 16.99}, "method": "One small cell of this glass, which a learned potential quenched from the melt. r²SCAN in the DFT code relaxed the atoms without spin, in a cell whose volume the potential had set, and HSE06 was run on the result. A gap lies between a cell's highest filled and lowest empty levels at Γ, so tail and defect states count. The formation energy is from the elements' crystals and O₂ and N₂ molecules, with no correction. The quench is many orders of magnitude faster than any real melt's, and the glass has no hydrogen or pores, so a deposited film may be denser or lighter. This composition may crystallise, unmix or lose nitrogen when it is really melted.", "check_against_measurements": "None of these values has been checked against measurements.", "atoms_in_the_cell": {"La": 3, "N": 13, "O": 38, "Si": 14, "Ta": 10}, "shows_crystalline_order": false, "formation_energy_ev_per_atom": -2.466, "r2scan_gap_ev": 3.038, "hse06_gap_ev": 3.933, "relaxation": {"converged": true, "steps": 13, "energy_change_ev": -0.328, "largest_force_left_ev_per_angstrom": 0.028}, "structure_from_the_learned_potential": {"cubic_cell_side_angstrom": 10.38, "positions_angstrom": {"La": [[6.557, 4.769, 5.352], [7.19, 1.048, 4.569], [8.168, 8.657, 7.672]], "N": [[2.972, 7.022, 8.594], [1.142, 4.096, 0.284], [5.867, 8.593, 1.654], [0.573, 9.323, 8.743], [5.527, 3.746, 2.801], [7.078, 1.461, 1.802], [1.227, 10.043, 3.808], [3.515, 8.442, 3.665], [9.817, 2.568, 1.947], [2.043, 1.915, 2.153], [3.174, 6.709, 1.429], [0.619, 3.753, 4.174], [10.157, 7.3, 6.768]], "O": [[8.922, 5.712, 4.694], [9.42, 9.855, 2.098], [1.933, 4.647, 6.415], [5.131, 1.357, 8.412], [0.082, 1.502, 8.002], [9.473, 1.288, 4.471], [3.929, 4.364, 0.823], [4.47, 0.378, 5.994], [8.239, 3.066, 8.02], [1.08, 6.346, 4.6], [5.907, 7.672, 7.187], [2.14, 1.47, 5.208], [5.572, 6.327, 3.522], [7.361, 8.726, 9.697], [4.275, 1.339, 0.61], [4.104, 0.612, 3.294], [6.768, 3.635, 10.261], [9.542, 5.411, 1.72], [8.919, 5.011, 9.6], [6.655, 9.15, 4.526], [2.64, 0.706, 8.996], [1.026, 8.016, 2.214], [7.894, 3.433, 3.98], [8.448, 1.019, 9.647], [2.326, 8.978, 6.376], [3.089, 4.819, 3.972], [5.454, 6.931, 9.917], [6.018, 2.514, 6.045], [2.865, 9.635, 1.332], [3.588, 2.737, 6.898], [9.617, 8.197, 4.188], [4.799, 9.476, 9.67], [0.59, 1.247, 0.075], [8.126, 0.536, 7.045], [0.755, 6.443, 10.033], [4.466, 5.277, 6.515], [6.639, 5.14, 8.054], [3.538, 4.584, 8.734]], "Si": [[1.695, 4.869, 4.816], [4.829, 1.722, 6.823], [4.185, 0.552, 9.454], [0.097, 9.023, 3.081], [5.926, 8.471, 10.377], [3.318, 4.277, 7.146], [10.004, 6.9, 5.121], [2.651, 8.195, 2.158], [10.199, 5.22, 0.211], [3.252, 0.743, 1.925], [1.0, 0.544, 8.991], [0.946, 2.572, 1.046], [7.616, 4.238, 8.988], [8.814, 1.538, 8.115]], "Ta": [[2.601, 5.685, 10.195], [4.243, 5.199, 2.551], [8.794, 1.009, 1.147], [2.931, 10.05, 4.877], [0.811, 1.67, 3.904], [1.373, 7.992, 7.71], [5.758, 2.753, 1.233], [4.921, 6.487, 8.141], [9.387, 4.211, 3.232], [5.486, 8.266, 3.391]]}}, "structure_relaxed_by_dft": {"cubic_cell_side_angstrom": 10.38, "positions_angstrom": {"La": [[6.613, 4.719, 5.452], [7.233, 0.985, 4.568], [8.205, 8.722, 7.728]], "N": [[2.967, 6.993, 8.574], [1.117, 4.093, 0.303], [5.861, 8.594, 1.689], [0.518, 9.343, 8.686], [5.529, 3.711, 2.68], [7.057, 1.464, 1.753], [1.282, 10.045, 3.761], [3.519, 8.417, 3.674], [9.755, 2.583, 1.902], [2.015, 1.926, 2.182], [3.221, 6.685, 1.438], [0.579, 3.74, 4.185], [10.129, 7.331, 6.762]], "O": [[8.922, 5.746, 4.653], [9.449, 9.898, 2.09], [1.968, 4.668, 6.38], [5.11, 1.355, 8.446], [0.126, 1.559, 8.0], [9.502, 1.245, 4.498], [3.879, 4.338, 0.806], [4.453, 0.35, 6.033], [8.267, 3.136, 7.982], [1.086, 6.351, 4.594], [5.809, 7.795, 7.2], [2.125, 1.443, 5.279], [5.58, 6.239, 3.549], [7.378, 8.756, 9.758], [4.244, 1.325, 0.639], [4.064, 0.632, 3.331], [6.726, 3.686, 10.18], [9.54, 5.408, 1.755], [8.92, 5.045, 9.626], [6.603, 9.133, 4.546], [2.637, 0.664, 8.97], [1.037, 7.995, 2.189], [7.878, 3.417, 4.024], [8.485, 1.11, 9.618], [2.276, 8.934, 6.339], [3.066, 4.751, 3.926], [5.512, 6.921, 9.907], [6.06, 2.46, 6.086], [2.851, 9.645, 1.353], [3.613, 2.741, 6.858], [9.656, 8.226, 4.17], [4.798, 9.453, 9.689], [0.592, 1.218, 0.089], [8.174, 0.593, 7.043], [0.763, 6.427, 10.039], [4.508, 5.267, 6.58], [6.728, 5.241, 8.001], [3.435, 4.498, 8.755]], "Si": [[1.681, 4.863, 4.79], [4.834, 1.699, 6.845], [4.166, 0.522, 9.481], [0.126, 9.035, 3.036], [5.936, 8.46, 0.028], [3.328, 4.271, 7.157], [10.019, 6.927, 5.111], [2.671, 8.181, 2.149], [10.189, 5.223, 0.251], [3.219, 0.743, 1.964], [0.989, 0.553, 8.992], [0.929, 2.566, 1.047], [7.641, 4.301, 8.962], [8.859, 1.613, 8.091]], "Ta": [[2.582, 5.637, 10.183], [4.22, 5.176, 2.52], [8.782, 1.041, 1.121], [2.966, 10.025, 4.866], [0.846, 1.616, 3.968], [1.355, 7.998, 7.686], [5.745, 2.744, 1.133], [4.913, 6.568, 8.133], [9.365, 4.222, 3.268], [5.486, 8.182, 3.411]]}}, "run_times": ["a learned potential's quench at 7 K/ps in LAMMPS, 4 melts to a run, 4 runs (398 to 401 atoms): 4,257 to 4,298 s each on 4 vCPUs (AMD EPYC).", "a learned potential's quench of 6 small cells in LAMMPS (78 atoms): 210 s on 4 vCPUs (AMD EPYC).", "r²SCAN relaxation, 6 runs (78 to 81 atoms): 30 to 137 s each on 16 vCPUs (AMD EPYC).", "r²SCAN single point, 6 runs (78 to 81 atoms): 5 to 10 s each on 16 vCPUs (AMD EPYC, Intel Xeon).", "HSE06 single point, 6 runs (78 to 81 atoms): 12 to 32 s each on 16 vCPUs (AMD EPYC, Intel Xeon)."]}